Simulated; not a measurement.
{"formula": "Sc2Si9B36C", "space_group": "Cm", "property": "surface energy and band edges", "of": {"face": "(0 0 1)", "terminations": ["B, with SiB2 at 0.18 Å beneath it as cut", "2 Sc, with SiB at 0.50 Å beneath it as cut"]}, "method": {"name": "r²SCAN on a slab, with HSE06 for the band edges that are marked so", "program": "dft", "known_error": "We haven't tested such a face's values against measurement."}, "notes": ["The surface stress is rough: in our test on one face of a metal, it went from 0.8 to 1.9 N/m with the mesh and the thickness.", "The slab's two sides differ, so its energy and stress are their means, and any pair of numbers is in the order of the terminations.", "The slab is bare and stoichiometric. A learned potential (PET-OMat) chose its cut and starting positions, from which r²SCAN relaxed it, with its middle held. A reconstruction may have been missed.", "The remaining notes are on the crystal's structure and ground state.", "In an intermetallic compound, boride, carbide or silicide of a transition metal, the gap in r²SCAN can be too wide as well as too narrow."], "caution": "Some of these results are doubtful; see the notes after them.", "values": {"mean_surface_energy_J_per_m2": 2.56, "ionisation_energy_eV": null, "electron_affinity_eV": null, "mean_tensile_surface_stress_averaged_over_directions_N_per_m": 1.3, "outer_atoms_move_out_from_slab_middle_A": [{"B": -0.14}, {"Sc": -0.39}]}, "structure": {"cell": {"a": 12.399, "b": 10.061, "c": 7.943, "beta": 105.45}, "sites": [["Sc", "4b", 0.0019, 0.2509, -0.0027], ["Si", "2a", 0.0119, 0, 0.8411], ["Si", "2a", 0.1763, 0, 0.0739], ["Si", "2a", 0.3184, 0, 0.9287], ["Si", "2a", 0.4858, 0, 0.1551], ["Si", "2a", 0.7946, 0, 0.4569], ["Si", "4b", 0.2093, 0.1948, 0.2438], ["Si", "4b", 0.2911, 0.1936, 0.7571], ["B", "2a", 0.6235, 0, 0.0542], ["B", "2a", 0.7326, 0, 0.7739], ["B", "2a", 0.755, 0, 0.2043], ["B", "2a", 0.8715, 0, 0.9352], ["B", "4b", 0.0143, 0.157, 0.6777], ["B", "4b", 0.0385, 0.0865, 0.4805], ["B", "4b", 0.0528, 0.3248, 0.7011], ["B", "4b", 0.0925, 0.2211, 0.3774], ["B", "4b", 0.1029, 0.3708, 0.5168], ["B", "4b", 0.1326, 0.2069, 0.6082], ["B", "4b", 0.138, 0.4097, 0.8716], ["B", "4b", 0.2133, 0.3548, 0.0799], ["B", "4b", 0.2834, 0.3563, 0.9104], ["B", "4b", 0.3584, 0.4094, 0.1245], ["B", "4b", 0.3694, 0.1999, 0.3924], ["B", "4b", 0.4013, 0.3545, 0.4944], ["B", "4b", 0.4098, 0.214, 0.6261], ["B", "4b", 0.4469, 0.3213, 0.3013], ["B", "4b", 0.4616, 0.0837, 0.5226], ["B", "4b", 0.4893, 0.1516, 0.3264], ["C", "2a", 0.6826, 0, 0.5656]], "relaxed_in": "r²SCAN", "starting_structure": "a guess, made by putting other elements into another crystal's structure, and relaxing or resizing it with learned potentials", "slab": {"atoms": 144, "thickness_A": 23.0, "surface_cell": {"a": 7.98, "b": 7.98, "gamma": 101.9}}}, "ground_state": {"method": "r²SCAN", "program": "dft", "energy_above_hull_meV_per_atom": 0, "magnetic_order": "none"}, "notes_on_the_results": {"notes": ["Once relaxed, the slab seems to have an electric field inside, which tilts its levels from one face to the other. So its levels are unreliable, and aren't given as values.", "Relaxing moves B atoms by up to 1.2 Å, so the values are of a face that has rearranged, and may no longer end as it was cut.", "The slab has no gap, because its faces have states of their own or charge passes between them. Moments or a larger reconstruction could open a gap and lower the energy.", "The cut breaks 19.2 Sc–B (2.73 to 2.94 Å), 16.0 B–B (1.76 to 1.80 Å), 4.8 Si–Si (2.35 to 2.36 Å) and 3.2 Sc–Si (3.27 Å) bonds per nm², besides 6.4 Sc–Si (2.83 to 2.84 Å) contacts, for the two new faces together."]}, "run_times": {"this_property": ["The learned potential PET-OMat, first guess at the structure, which DFT may not use (48 atoms): 18 s on 4 vCPUs (AMD EPYC).", "The learned potential PET-OMat, screening and relaxations of candidate slabs, 4 runs: from 2.6 min (at most 128 atoms, 1 face) to 5.9 min (at most 200 atoms, 7 faces) on 16 vCPUs, summing to 16 min.", "r²SCAN single point, 31 runs: from 16 s (96 atoms, 4 k-points, cell with vacuum) to 4.2 min (144 atoms, 49 k-points, cell with vacuum) on 16 vCPUs, summing to 54 min.", "r²SCAN relaxation in a fixed cell, 15 runs (cell with vacuum): from 42 s (96 atoms, 9 k-points, 7 steps) to 4.8 min (144 atoms, 25 k-points, 8 steps) on 16 vCPUs, summing to 31 min.", "HSE06 single point with band energies (48 atoms, 45 k-points, bands at 4 k-points): 51 s on 32 vCPUs (AMD EPYC).", "r²SCAN single point with band energies, 4 runs: from 14 s (48 atoms, 48 k-points, bands at 1 k-point) to 4.9 min (144 atoms, 49 k-points, bands at 20 k-points, cell with vacuum) on 16 vCPUs (AMD EPYC), summing to 10 min.", "HSE06 single point, 5 runs (96 atoms, cell with vacuum): from 97 s (4 k-points) to 3.4 min (9 k-points) on 16 vCPUs (AMD EPYC), summing to 12 min.", "Together these used 33 vCPU-hours.", "These runs were for 5 cuts of its faces together."]}}